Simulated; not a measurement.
{"material": "P6₃/mmc Pm(0001) on P4₂/nmc HfO₂(101)", "family": "metals on semiconductors and insulators", "design": {"substrate": "HfO2 P4_2/nmc", "film": "Pm", "fit": 1}, "method": "One abrupt interface between two stoichiometric slabs in vacuum, at 0 K, with the film strained to the substrate. Indices are on the axes of each space group's standard setting. Each crystal was relaxed beforehand in r²SCAN+rVV10 in VASP. The learned potential PET-MAD ranked its faces and endings, and with D3 chose the arrangement, and but for magnetic metals and some other magnets set the film's thinning and inner displacements and each slab's far face, which DFT holds as they are. r²SCAN+rVV10 in our DFT code (PAW, 480 eV, dipole correction) relaxed up to 6 Å on each side of the interface, and the same atoms of each slab alone, for up to three pairs of endings. The values are those of the pair with the highest work of separation less the cost of its two cuts, which is the potential's less what the bare slabs gain in DFT. Band edges are those of the unstrained bulk crystals in HSE06, plus any spin–orbit shift from r²SCAN in VASP, lined up by the atoms' potentials in each slab's middle, and followed to the interface along any field there.", "check_against_measurements": {"summary": "The barriers were compared with published measurements on 249 pairs, whatever face was measured and with a pair's two barriers related by its measured gap, and were 0.45 eV off for electrons and 0.53 for holes (root mean square), with the largest misses on wide gaps. Their differences between two substrates under one metal beat predicting none, though for electrons only narrowly without the gaps of over 5 eV, but those between two metals on one substrate didn't: they were 0.44 eV off against 0.38, though 70% of those measured at 0.2 eV or more had the right sign. The works were compared with those of 62 pairs, mostly from liquid drops on ceramics or glass and then raised by 28% (the median by which the solid metals' calculated surface energies exceed their liquids' measured surface tensions), and were 0.76 J/m² too high on average, most of all on nitrides, SiC and diamond, and their differences were worse than predicting none (1.04 against 0.54 J/m²). The dipole is unchecked. Where two metals' barriers were calculated to differ by 0.65 eV or more, the measured difference was typically a third of that, so a ranking of metals is the calculation's, and may not hold in real contacts. The 25 electron barriers that were calculated at 0.6 eV or less, with 1.5 eV or more for holes, were 0.5 eV too low on average. About a fifth of the library was added after this comparison: most of its magnets, ordered alloys and semimetals, every crystal of over 24 atoms, and those with Pr, Nd or a noble gas. Eleven electron barriers with those metals, seven of them Cr's, were then 0.77 eV off, or 0.43 without Cr on BN, which was 2.2 eV too low. Three more were stopped unfinished.", "properties": {"electron barrier": {"bar": "missed, with an error in a change of substrate of 0.63 eV, against a bar of 0.40 and 1.31 for predicting no change", "least_change_taken_as_resolved": "0.65 eV"}, "hole barrier": {"bar": "missed, with an error in a change of substrate of 0.80 eV, against a bar of 0.40 and 1.71 for predicting no change", "least_change_taken_as_resolved": "0.8 eV"}}, "failed": {"a barrier's change between two metals on one substrate": "an error of 0.44 eV, against a bar of 0.40 and 0.38 for predicting no change", "work of separation": "an error in a change of 1.04 J/m², against a bar of 0.45 and 0.54 for predicting no change"}}, "known_limit": "Against measurements of liquid metals on crystals with a gap, this method's works of separation did worse than predicting no change. They are those of ideal, clean faces, and can be many times the measured ones, above all on diamond, SiC and nitrides.", "warnings": ["The 4f electrons of Pm are held in the core, as for a trivalent atom, by pslibrary's PAW files with an added f projector that was set by agreement with VASP.", "Nothing tests how far the two crystals would react in time, or whether this interface could be grown. Other faces, endings or oxygen contents can give very different values."], "caution": "Some of these results are doubtful; see the notes after them.", "substrate": {"formula": "HfO2", "space_group": "P4_2/nmc", "lattice_lengths_A": [3.564, 3.564, 5.152], "face": "(101)", "cells_in_the_ending": 1, "outer_planes_before_relaxing": "O₂, Hf₂ at 0.9 Å, O₂ at 1.6 Å, O₂ at 3.1 Å", "on_the_relaxed_bare_face": "each element's outermost atom lies at a depth of 0.0 Å for O and 0.8 Å for Hf", "hse06_gap_eV": 6.3, "r2scan_rvv10_gap_without_spin_orbit_coupling_eV": 5.16, "spin_orbit_coupling_included": true, "bare_ionisation_energy_eV": 8.32, "bare_electron_affinity_eV": 2.02}, "film": {"formula": "Pm", "space_group": "P6_3/mmc", "lattice_lengths_A": [3.66, 3.66, 11.747], "face": "(0001)", "cells_in_the_ending": 1, "outer_planes_before_relaxing": "Pm, Pm at 2.9 Å", "note": "The lattice lengths are the unstrained crystal's, and the bare levels the strained film's.", "bare_work_function_eV": 3.29}, "fit": "2 cells of Pm(0001) on 1 of HfO₂(101), with [11-20] along [010], in 22.3 Å² and 50 atoms; the film is strained by −1.2% and −2.6% in the plane and +2.8% along its normal", "values": {"electron_barrier_eV": 0.34, "hole_barrier_eV": 5.96, "work_of_separation_J_per_m2": 1.74, "shortest_distance_across_A": 2.5, "interface_dipole_eV": 0.92}, "standard_errors": {"electron_barrier_eV": 0.2, "hole_barrier_eV": 0.2, "interface_dipole_eV": 0.2}, "definitions": {"electron_barrier_eV": "The substrate's conduction edge less the Fermi level.", "hole_barrier_eV": "The Fermi level less the substrate's valence edge.", "work_of_separation_J_per_m2": "The energy to part the interface into two relaxed slabs, with the film still strained.", "shortest_distance_across_A": "The shortest distance between an atom of the substrate and one of the film.", "interface_dipole_eV": "How far joining raises the film's levels against the substrate's, from where a common vacuum level puts them.", "standard_errors": "Rough allowances for tied endings, a field in a slab, charge in r²SCAN's bands or a semimetal's gap on the k-mesh. They aren't statistical, and leave out the method's own error."}, "search": ["the learned potential PET-MAD, with D3's dispersion, relaxed 32 placings, and has a work of separation of 2.02 J/m² for this one", "HfO₂ ends, before relaxing and in one cell of its face, in O₂, Hf₂ at 0.9 Å, O₂ at 1.6 Å, O₂ at 3.1 Å", "Pm ends, before relaxing and in one cell of its face, in Pm, Pm at 2.9 Å", "the potential has no spin, and was given La in place of Pm"], "other_endings": [], "bonding": "shortest distance across 2.50 Å (Pm–O, the film's atom first); contacts within 1.17 times their covalent radii and 0.7 Å of both atoms' shortest: Pm–O 31.3 per nm² at 2.50–2.84 Å, Pm–Hf 13.4 per nm² at 3.23–3.31 Å", "structure": {"cell_A": [[3.564, 0.0, 0.0], [0.0, 6.265, 0.0], [0.0, 0.0, 44.8]], "symbols": "O O Hf Hf O O O O Hf Hf O O O O Hf Hf O O O O Hf Hf O O O O Hf Hf O O O O Hf Hf O O O O Hf Hf O O Pm Pm Pm Pm Pm Pm Pm Pm", "substrate_atoms": 42, "positions_from_the_learned_potential_A": [[1.77, 5.68, 7.25], [0.0, 2.24, 7.45], [0.01, 4.52, 8.18], [1.78, 1.3, 8.08], [1.79, 3.64, 8.76], [3.56, 0.11, 9.01], [1.78, 1.51, 10.15], [0.0, 4.26, 10.41], [0.0, 0.28, 11.05], [1.78, 3.38, 11.01], [1.78, 5.68, 11.64], [0.0, 2.15, 11.9], [1.78, 3.57, 13.09], [0.0, 0.02, 13.38], [0.0, 2.3, 13.97], [1.78, 5.43, 13.97], [1.78, 1.45, 14.56], [0.0, 4.17, 14.84], [1.78, 5.59, 16.02], [0.0, 2.05, 16.31], [0.0, 4.33, 16.9], [1.78, 1.2, 16.9], [1.78, 3.47, 17.49], [0.0, 6.2, 17.77], [1.78, 1.36, 18.96], [0.0, 4.08, 19.24], [0.0, 0.09, 19.83], [1.78, 3.22, 19.83], [1.78, 5.5, 20.42], [0.0, 1.96, 20.71], [1.78, 3.35, 21.92], [3.56, 6.2, 22.31], [0.01, 2.13, 22.72], [1.78, 5.2, 22.75], [1.78, 1.46, 23.62], [0.0, 3.99, 23.65], [1.78, 5.4, 24.83], [0.01, 2.13, 25.63], [3.56, 4.28, 25.73], [1.79, 0.99, 25.73], [1.79, 3.75, 26.8], [3.56, 6.14, 26.73], [2.38, 6.22, 37.55], [2.39, 2.05, 34.56], [1.0, 0.42, 31.42], [0.03, 2.2, 28.36], [0.6, 3.09, 37.55], [0.61, 5.18, 34.56], [2.73, 3.55, 31.47], [1.78, 5.39, 28.73]], "relaxed_positions_A": [[1.77, 5.68, 7.25], [0.0, 2.24, 7.45], [0.01, 4.52, 8.18], [1.78, 1.3, 8.08], [1.79, 3.64, 8.76], [3.56, 0.11, 9.01], [1.78, 1.51, 10.15], [0.0, 4.26, 10.41], [0.0, 0.28, 11.05], [1.78, 3.38, 11.01], [1.78, 5.68, 11.64], [0.0, 2.15, 11.9], [1.78, 3.57, 13.09], [0.0, 0.02, 13.38], [0.0, 2.3, 13.97], [1.78, 5.43, 13.97], [1.78, 1.45, 14.56], [0.0, 4.17, 14.84], [1.78, 5.59, 16.02], [0.0, 2.05, 16.31], [0.0, 4.33, 16.9], [1.78, 1.2, 16.9], [1.78, 3.47, 17.49], [0.0, 6.2, 17.77], [1.78, 1.36, 18.96], [0.0, 4.08, 19.24], [0.0, 0.09, 19.83], [1.78, 3.22, 19.83], [1.78, 5.5, 20.42], [0.0, 1.96, 20.71], [1.78, 3.37, 21.88], [3.56, 6.14, 22.24], [0.0, 2.11, 22.75], [1.78, 5.2, 22.8], [1.78, 1.38, 23.54], [-0.0, 3.95, 23.65], [1.78, 5.37, 24.83], [0.01, 2.08, 25.61], [3.57, 4.24, 25.76], [1.79, 0.94, 25.78], [1.79, 3.68, 26.78], [3.56, 6.08, 26.74], [1.92, 5.42, 37.47], [1.93, 1.26, 34.48], [0.17, 0.13, 31.54], [0.01, 2.2, 28.27], [0.14, 2.29, 37.47], [0.15, 4.39, 34.48], [2.02, 3.26, 31.47], [1.79, 5.4, 28.59]], "largest_force_eV_per_A": 0.055}, "notes_on_the_results": {"warnings": ["The Fermi level has reached r²SCAN's own conduction band, whose carriers hold it back, so the barriers are less sure. The edges are read just behind the relaxed atoms.", "The joined cell has rearranged, moving an atom of Pm in Pm by 2.0 Å, and another search could end elsewhere.", "Alone, the slab of Pm has rearranged, moving an atom of Pm by 1.9 Å, much as in the joined cell. Its bare levels are that slab's, and the work is measured against it."]}, "run_times": ["structure search with the learned potential PET-MAD and D3 (50 atoms): 120 s on 16 vCPUs (AMD EPYC).", "r²SCAN+rVV10 potentials and edges of a bulk crystal in our DFT code (6 atoms): 4 s on 16 vCPUs (AMD EPYC).", "HSE06 band edges of a bulk crystal in our DFT code (6 atoms): 7 s on 16 vCPUs (AMD EPYC).", "r²SCAN+rVV10 relaxation of a slab in our DFT code, 3 runs (42 to 50 atoms): 59 to 840 s each on 16 vCPUs (AMD EPYC, Intel Xeon).", "r²SCAN+rVV10 single point of a slab in our DFT code, 3 runs (8 to 50 atoms): 20 to 269 s each on 16 vCPUs (AMD EPYC, Intel Xeon).", "r²SCAN+rVV10 relaxation of a slab in our DFT code (8 atoms): 143 s on 16 vCPUs (Intel Xeon)."]}